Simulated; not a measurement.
{"formula": "AgBi3Se5", "space_group": "C2/m", "property": "orbital make-up of the electronic states", "method": {"name": "r²SCAN+rVV10, with Löwdin's projections of the states", "program": "our DFT code", "known_error": "In our tests on 61 crystals, our DFT code and VASP agreed within 0.05 eV on a centre and 1 point on a share nine times in ten, but another choice of orbitals often changes a share by 10 to 60% of itself, and typically moves a centre by 0.1 eV, or by 0.3 for an early metal's d and 0.7 for a metal's p."}, "notes": ["Our DFT code projects the states on free atoms' orbitals, made orthogonal by Löwdin's method, and our own script averages over energy, so counts and shares are approximate.", "A shell's centre is the mean energy of the middle 80% of its filled states, over all its element's atoms, and its marks are the means around their 10% and 90% points. Its count includes its share of the bonds, so a formally empty shell has one too.", "Energies are from the valence-band top, and states are counted down to −12 eV, or −17 for Bi 6s, Bi 6p and Se 4p. A shell may have gaps between its marks, so its centre is a mean and needn't be a level. Weight in a distant band can pull a mark far out, and the centre too.", "The shares of the highest filled and the lowest empty state are means over any states that are degenerate with them. Those within 0.3 eV can differ, since a flatter band nearby can outweigh that state.", "The rest of the states lies in shells that aren't named, such as most elements' outer s, or in no orbital, as between the atoms. Most metals' empty p shells aren't projected on, so their neighbours' counts and shares take in part of that weight.", "These states are calculated without spin–orbit coupling, which would split Bi 6p and Se 4p, and could mix or swap the make-up of the band edges.", "The remaining notes are on the crystal's structure and ground state.", "The ground state's band edges weren't searched for again with spin–orbit coupling, so its gap with that may be too wide. The ground state's two gaps alone don't show whether spin–orbit coupling has inverted the bands.", "r²SCAN+rVV10 puts Cu's and Ag's filled d levels too high, so such a compound's gap is typically 0.6 to 1.1 eV too narrow, and can close.", "With spin–orbit coupling a gap in r²SCAN+rVV10 is usually too narrow, unless the bands are inverted, so it needn't be nearer the real one than the gap without."], "values": {"filled_shells": {"Ag 4d": {"electrons_per_atom": 9.8, "centre_eV": -3.55, "lower_mark_eV": -4.5, "upper_mark_eV": -2.0}, "Bi 6s": {"electrons_per_atom": 2.0, "centre_eV": -10.76, "lower_mark_eV": -14.0, "upper_mark_eV": -4.5}, "Bi 6p": {"electrons_per_atom": 2.3, "centre_eV": null, "lower_mark_eV": null, "upper_mark_eV": -1.9}, "Se 4p": {"electrons_per_atom": 4.6, "centre_eV": -2.8, "lower_mark_eV": -5.4, "upper_mark_eV": -0.9}}, "shares_within_0.3_eV_of_the_valence_band_top_percent": {"Se 4p": 69, "Ag 4d": 17, "Bi 6p": 6, "Bi 6s": 4, "the rest": 4}, "shares_within_0.3_eV_of_the_conduction_band_bottom_percent": {"Bi 6p": 66, "Se 4p": 14, "Ag 4d": 2, "Bi 6s": 1, "the rest": 17}, "shares_of_the_highest_filled_state_percent": {"Se 4p": 63, "Ag 4d": 14, "Bi 6p": 13, "Bi 6s": 4, "the rest": 6}, "shares_of_the_lowest_empty_state_percent": {"Bi 6p": 73, "Se 4p": 6, "Bi 6s": 1, "the rest": 21}}, "structure": {"cell": {"a": 13.796, "b": 4.157, "c": 17.242, "beta": 94.49}, "sites": [["Ag", "2a", 0, 0, 0], ["Ag", "2d", 0, 0.5, 0.5], ["Bi", "4i", 0.0262, 0, 0.2835], ["Bi", "4i", 0.2407, 0, 0.6082], ["Bi", "4i", 0.2788, 0, 0.107], ["Se", "4i", 0.0738, 0, 0.8627], ["Se", "4i", 0.1359, 0, 0.4463], ["Se", "4i", 0.3408, 0, 0.7587], ["Se", "4i", 0.354, 0, 0.9651], ["Se", "4i", 0.4063, 0, 0.3569]], "relaxed_in": "r²SCAN+rVV10", "starting_structure": "a guess, made by putting other elements into another crystal's structure, and relaxing or resizing it with learned potentials"}, "ground_state": {"method": "r²SCAN+rVV10", "program": "our DFT code", "energy_above_hull_meV_per_atom": 4, "magnetic_order": "none"}, "notes_on_the_results": {"notes": ["Part of Bi 6p lies far down, among the s bands, which pull its lower mark down to −11.2 eV, and can pull its centre too, which comes out at −4.25 eV, so neither is given as a value."]}, "run_times": {"this_property": ["Our DFT code, r²SCAN+rVV10 single point with density of states (18 atoms, 192 k-points, 784-point k-mesh for the density of states): 2.5 min on 16 vCPUs (AMD EPYC)."]}}